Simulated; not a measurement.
{"formula": "Gd6TeO12", "space_group": "R-3", "property": "effective masses", "method": {"name": "r²SCAN without spin–orbit coupling or phonons, as the bare bands' conductivity masses, averaged over each edge's carriers at 300 K", "program": "The DFT code and BoltzTraP2 26.3.1", "known_error": "We have no test on magnets or on bands as narrow as its holes', whose masses depend strongly on the functional, and whose real carriers often hop as small polarons."}, "notes": ["A carrier's mass is the harmonic mean over directions.", "The distance to the next band is the least at one k-point, among the states within 0.1 eV of the edge.", "The moments are held in their order, which a real crystal may have lost at 300 K. Another order, even of nearly the same energy, can halve or double a heavy mass.", "Coordinates of k are in the reciprocal axes of the conventional cell.", "The remaining notes are on the crystal's structure and ground state.", "The gap in r²SCAN is typically 20 to 30% too narrow, by our tests.", "r²SCAN can choose the wrong magnetic order, or give one to a crystal that really has none."], "structure": {"cell": {"a": 9.925, "c": 9.481}, "sites": [["Gd", "18f", 0.0433, 0.2541, 0.6449], ["Te", "3a", 0, 0, 0], ["O", "18f", 0.0337, 0.2249, 0.4021], ["O", "18f", 0.0414, 0.183, 0.89]], "relaxed_in": "r²SCAN", "starting_structure": "a guess, made by putting other elements into another crystal's structure, and relaxing or resizing it with learned potentials"}, "values": {"electron_mass_mₑ": 0.9, "electron_masses_by_direction_mₑ": {"in the ab plane": 0.81, "along c": 1.2}, "electron_density_of_states_mass_mₑ": 0.86, "effective_density_of_conduction_states_at_300_K_per_cm3": 2e+19, "conduction_bottom_at": "Γ", "distance_to_the_next_conduction_band_of_its_spin_eV": 1.28, "hole_mass_mₑ": 5.4, "hole_masses_by_direction_mₑ": {"in the ab plane": 4.3, "along c": 11}, "hole_density_of_states_mass_mₑ": 15, "effective_density_of_valence_states_at_300_K_per_cm3": 1.4e+21, "valence_top_at": "near k = (0.41, −0.34, 0.31)", "distance_to_the_next_valence_band_of_its_spin_eV": 0.01}, "ground_state": {"method": "r²SCAN", "program": "dft", "energy_above_hull_meV_per_atom": 0, "magnetic_order": "antiferromagnetic"}, "run_times": {"this_property": ["r²SCAN single point with band energies, 6 runs (19 atoms, 160 k-points, spin-polarised): from 30 s (bands at 1 k-point) to 3.8 min (bands at 320 k-points) on 16 vCPUs (Intel Xeon), summing to 12 min.", "BoltzTraP2, band interpolation and Boltzmann transport (19 atoms, 12 bands, 504 irreducible k-points): 11 s on 4 vCPUs (AMD EPYC).", "Together these used 3.3 vCPU-hours."]}}